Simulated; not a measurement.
{"series": "Adsorption of the hydrides of Si, P, S and Cl on fluorinated rutile TiO₂(110), with 5.2 terminal F and 5.2 bridging F per nm², beyond DFT", "what_changes": "the element", "about": "These values are gathered from the members' own records, and the series may have further members that aren't given here. A pair of members is compared in the methods that have both. The methods disagree on it if two put it in opposite orders, each by more than any stated margin, and it's otherwise too close to tell if one is within that margin. Signs are counted likewise. A percentage is null where the mean size is within the margin. Agreement between methods doesn't show that they're right.", "quantities": [{"quantity": "adsorption energy, in eV", "methods_and_checks": ["Plane-wave PAW DFT, with one adsorbate in a periodic slab's cell. A learned potential proposed the poses, r²SCAN+rVV10 relaxed the best, and the other functionals took its lowest structure, which they relaxed again on metals and left as it was elsewhere, so another form may be lower in them. Each value is for the lowest structure found in which the adsorbate stays whole, counted from the clean slab and the free adsorbate, and is negative for binding. A member that reacted in every start, or in effect in its lowest structure, is missing. Reactions weren't searched for and no barrier was calculated, so a member with no remark on a lower product may be only metastable too. Members can also differ in their cell, as each one's coverage shows, and unlike surfaces in their slab's thickness and in how fully they're ended. The methods beyond DFT are single points on r²SCAN+rVV10's structures. The RPA takes the whole slab and PBEsol's orbitals, and rSE adds renormalised single excitations. A CCSD(T)-corrected value is RPA+rSE's on the slab, or failing that r²SCAN+rVV10's, plus CCSD(T)'s difference from it on a capped cluster."], "members": [{"member": "SiH4", "note": "0.9 per nm²; no bond to the surface; counted from a metastable form of the clean slab; the search also met a lower product of a reaction, at -2.32 eV in r²SCAN+rVV10; that product may have a partly filled band, so its energy may depend more than usual on the coverage; in r²SCAN+rVV10 its class is unchecked against measurements; its own record has a doubt; in RPA+rSE its class is unchecked against measurements", "RPA+rSE": -0.19, "RPA": -0.14, "r²SCAN+rVV10": -0.18, "rev-vdW-DF2": -0.15, "RPBE-D3": -0.19, "HSE06-D3": -0.26, "ωB97M-V": -0.2}, {"member": "HCl", "note": "0.9 per nm²; hydrogen-bonded; counted from a metastable form of the clean slab; in r²SCAN+rVV10 its class is unchecked against measurements; in RPA+rSE its class is unchecked against measurements", "RPA+rSE": -0.22, "RPA": -0.15, "r²SCAN+rVV10": -0.22, "rev-vdW-DF2": -0.17, "RPBE-D3": -0.2, "HSE06-D3": -0.25, "ωB97M-V": -0.21}], "agreement": {"margin": 0.05, "all methods": {"on_each_member's_sign": {"agree": 2, "disagree": 0}, "on_each_pair's_order": {"agree": 0, "disagree": 0, "too_close_to_tell": 1}}, "RPA against RPA+rSE": {"on_each_member's_sign": {"agree": 2, "disagree": 0}, "on_each_pair's_order": {"agree": 0, "disagree": 0, "too_close_to_tell": 1}, "mean_difference": 0.06, "mean_absolute_difference_as_percent_of_the_mean_size": 29.3, "mean_absolute_difference_in_changes_between_members_as_percent_of_their_mean_size": null}, "r²SCAN+rVV10 against RPA+rSE": {"on_each_member's_sign": {"agree": 2, "disagree": 0}, "on_each_pair's_order": {"agree": 0, "disagree": 0, "too_close_to_tell": 1}, "mean_difference": 0.005, "mean_absolute_difference_as_percent_of_the_mean_size": 2.4, "mean_absolute_difference_in_changes_between_members_as_percent_of_their_mean_size": null}, "rev-vdW-DF2 against RPA+rSE": {"on_each_member's_sign": {"agree": 2, "disagree": 0}, "on_each_pair's_order": {"agree": 0, "disagree": 0, "too_close_to_tell": 1}, "mean_difference": 0.045, "mean_absolute_difference_as_percent_of_the_mean_size": 22.0, "mean_absolute_difference_in_changes_between_members_as_percent_of_their_mean_size": null}, "RPBE-D3 against RPA+rSE": {"on_each_member's_sign": {"agree": 2, "disagree": 0}, "on_each_pair's_order": {"agree": 0, "disagree": 0, "too_close_to_tell": 1}, "mean_difference": 0.01, "mean_absolute_difference_as_percent_of_the_mean_size": 4.9, "mean_absolute_difference_in_changes_between_members_as_percent_of_their_mean_size": null}, "HSE06-D3 against RPA+rSE": {"on_each_member's_sign": {"agree": 2, "disagree": 0}, "on_each_pair's_order": {"agree": 0, "disagree": 0, "too_close_to_tell": 1}, "mean_difference": -0.05, "mean_absolute_difference_as_percent_of_the_mean_size": 24.4, "mean_absolute_difference_in_changes_between_members_as_percent_of_their_mean_size": null}, "ωB97M-V against RPA+rSE": {"on_each_member's_sign": {"agree": 2, "disagree": 0}, "on_each_pair's_order": {"agree": 0, "disagree": 0, "too_close_to_tell": 1}, "mean_difference": 0.0, "mean_absolute_difference_as_percent_of_the_mean_size": 4.9, "mean_absolute_difference_in_changes_between_members_as_percent_of_their_mean_size": null}}}]}